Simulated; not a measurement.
{"formula": "Y2WO4(TeO3)2", "space_group": "C2/c", "property": "Bader charges", "method": {"name": "r²SCAN, with Bader's analysis of the density", "program": "our DFT code", "known_error": "In our tests on over 100 crystals, our DFT code's and VASP's mean charges of an element differed by 0.01 e in the median, and by about 0.3 e at most, in perchlorates, where our DFT code's match a calculation with all the electrons."}, "notes": ["Sites are numbered by element in the order of the structure's list, and are given only where an element's atoms differ by 0.05 e or more.", "A Bader charge is not an oxidation state: in a salt it's usually smaller, and in an alloy it also counts how the atoms share the space.", "Our own script averages the atoms' charges, and gives any maximum of the density on a bond between two like atoms of a non-metal or metalloid to those atoms.", "The values leave out spin–orbit coupling.", "The remaining notes are on the crystal's structure and ground state.", "In a wide-gap oxide of Ti, V, Nb, Ta, Mo or W, the gap in r²SCAN is typically 0 to 15% below the measured edge of absorption, by our tests."], "values": {"mean_charges_e": {"Y": 2.33, "W": 3.07, "Te": 2.39, "O": -1.25}, "charges_of_unlike_sites_e": {"O1": -1.21, "O2": -1.3, "O3": -1.15, "O4": -1.28, "O5": -1.3}, "mean_basin_volumes_Å3": {"Y": 12.4, "W": 9.1, "Te": 16.3, "O": 13.3}}, "structure": {"cell": {"a": 12.526, "b": 5.43, "c": 11.728, "beta": 90.89}, "sites": [["Y", "8f", 0.0948, 0.2386, 0.4462], ["W", "4e", 0, 0.7068, 0.25], ["Te", "8f", 0.1947, 0.2502, 0.1438], ["O", "8f", 0.0127, 0.4084, 0.6031], ["O", "8f", 0.0793, 0.1098, 0.0608], ["O", "8f", 0.1056, 0.0788, 0.7834], ["O", "8f", 0.1248, 0.4099, 0.2664], ["O", "8f", 0.2226, 0.4682, 0.5497]], "relaxed_in": "r²SCAN", "starting_structure": "a guess, made by putting other elements into another crystal's structure, and relaxing or resizing it with learned potentials"}, "ground_state": {"method": "r²SCAN", "program": "our DFT code", "energy_above_hull_meV_per_atom": 0, "magnetic_order": "none"}, "run_times": {"this_property": ["Our DFT code, r²SCAN single point with Bader charges (30 atoms, 108 k-points): 23 s on 16 vCPUs (AMD EPYC)."]}}